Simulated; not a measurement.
{"formula": "Mg3Ga2Cr12Se24", "space_group": "I-4m2", "property": "Bader charges", "method": {"name": "r²SCAN, with Bader's analysis of the density", "program": "our DFT code", "known_error": "In our tests on over 100 crystals, our DFT code's and VASP's mean charges of an element differed by 0.01 e in the median, and by about 0.3 e at most, in perchlorates, where our DFT code's match a calculation with all the electrons."}, "notes": ["Sites are numbered by element in the order of the structure's list, and are given only where an element's atoms differ by 0.05 e or more.", "A Bader charge is not an oxidation state: in a salt it's usually smaller, and in an alloy it also counts how the atoms share the space.", "Our own script averages the atoms' charges, and gives any maximum of the density on a bond between two like atoms of a non-metal or metalloid to those atoms.", "The remaining notes are on the crystal's structure and ground state.", "r²SCAN can choose the wrong magnetic order, or give one to a crystal that really has none."], "caution": "The crystal's structure or ground state is in some doubt; see the notes after the results.", "values": {"mean_charges_e": {"Mg": 1.65, "Ga": 1.09, "Cr": 1.28, "Se": -0.94}, "charges_of_unlike_sites_e": {"Se1": -1.03, "Se2": -1.05, "Se3": -0.74, "Se4": -0.86, "Se5": -0.85, "Se6": -1.07}, "mean_basin_volumes_Å3": {"Mg": 6.8, "Ga": 15.5, "Cr": 10.8, "Se": 29.9}}, "structure": {"cell": {"a": 7.51, "c": 31.829}, "sites": [["Mg", "2a", 0, 0, 0], ["Mg", "4f", 0, 0.5, 0.084], ["Ga", "4e", 0, 0, 0.3301], ["Cr", "8i", 0.2353, 0, 0.7919], ["Cr", "8i", 0.248, 0, 0.1287], ["Cr", "8i", 0.2483, 0, 0.4574], ["Se", "8i", 0.2239, 0, 0.8703], ["Se", "8i", 0.2278, 0, 0.5372], ["Se", "8i", 0.2325, 0, 0.2068], ["Se", "8i", 0.265, 0, 0.376], ["Se", "8i", 0.2704, 0, 0.7115], ["Se", "8i", 0.2747, 0, 0.0476]], "relaxed_in": "r²SCAN", "starting_structure": "a guess, made by putting other elements into another crystal's structure, and relaxing or resizing it with learned potentials"}, "ground_state": {"method": "r²SCAN", "program": "our DFT code", "energy_above_hull_meV_per_atom": 2, "magnetic_order": "ferromagnetic"}, "notes_on_the_results": {"notes": ["The remaining notes are on the crystal's structure and ground state.", "The gap depends on the magnetic order: on the k-points of the final runs in r²SCAN, an order with opposed spins at +1.6 meV per Cr has a gap about 0.3 eV wider than the given order's.", "Without a U, the gap in r²SCAN of a compound with moments on an open d shell can be several times too narrow."]}, "run_times": {"this_property": ["Our DFT code, r²SCAN single point with Bader charges (41 atoms, 72 k-points, spin-polarised): 5.2 min on 16 vCPUs (Intel Xeon)."]}}